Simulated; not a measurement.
{"series": "Reactions with SiH2Cl2 in the gas: exchange of ligands, by its Si–Cl, at a precursor's CH3O", "what_changes": "the precursor, which may be a fragment of one or the product of its earlier exchanges, and may never have been made", "about": "These values are gathered from the members' own records, and the series may have further members that aren't given here. A pair of members is compared in the methods that have both. The methods disagree on it if two put it in opposite orders, each by more than any stated margin, and it's otherwise too close to tell if one is within that margin. Signs are counted likewise. A percentage is null where the mean size is within the margin. Agreement between methods doesn't show that they're right.", "quantities": [{"quantity": "the reaction's enthalpy at 298 K, in kJ/mol", "methods_and_checks": ["Single points in def2-TZVPD in PySCF, on ωB97X-D3(BJ) structures (or in a few cases ωB97X-V's) that the learned potential OrbMol-v2 proposed, with harmonic thermal terms. Each is one reaction of free molecules in the gas, which was listed by rule, and the pair may react faster in another way. Against measurements on small molecules, ωB97M-V missed three of our five marks. Its reaction enthalpies are off by 7 kJ/mol on average (8%) in 27 cases with no transition metal, which passed, and by 20 (24%) in 14 with one, which missed. Its 16 rates of abstraction are off threefold on average, which passed. Its 12 other rates are off twentyfold, and their changes between like cases by 106%, which missed. The worst are its only two of transition metals: Ti(NMe2)4 with NH3 is ten million times too slow, for no known reason, and Fe(CO)4 with H2, which changes spin, 20,000 times too fast. Its 20 activation energies are off by 7 kJ/mol (42%), which missed. In that order CCSD(T), which lacks that Ti case, is off by 6%, 16%, elevenfold, eightfold and 21%. Four more cases have no calculated rate. Nearly all the rates are of silanes and germanes, and none is of Mo, W, Ru, Rh or Ir, nor of an exchange between centres, a silylation, an addition to an oxo or a transfer of O."], "members": [{"member": "Hf(CH3O)4 + SiH2Cl2 → Hf(CH3O)3Cl + SiH2ClOCH3", "note": "Its own record has doubts.", "ωB97M-V": -52.5, "PW6B95-D3(BJ)": -50.8, "PBE0-D3(BJ)": -50.2, "r²SCAN-D4": -53.2}, {"member": "Nb(CH3O)5 + SiH2Cl2 → Nb(CH3O)4Cl + SiH2ClOCH3", "note": "Its own record has doubts.", "ωB97M-V": -49.5, "PW6B95-D3(BJ)": -52.5, "PBE0-D3(BJ)": -50.3, "r²SCAN-D4": -50.2}, {"member": "Si(OCH3)4 + SiH2Cl2 → SiCl(OCH3)3 + SiH2ClOCH3", "note": "Its own record has doubts.", "ωB97M-V": -4.8, "PW6B95-D3(BJ)": -5.2, "PBE0-D3(BJ)": -4.9, "r²SCAN-D4": -5.0}, {"member": "Ta(CH3O)5 + SiH2Cl2 → Ta(CH3O)4Cl + SiH2ClOCH3", "note": "Its own record has doubts.", "ωB97M-V": -44.7, "PW6B95-D3(BJ)": -47.4, "PBE0-D3(BJ)": -45.6, "r²SCAN-D4": -46.2}], "agreement": {"margin": 4.0, "all methods": {"on_each_member's_sign": {"agree": 4, "disagree": 0}, "on_each_pair's_order": {"agree": 3, "disagree": 0, "too_close_to_tell": 3}}, "PW6B95-D3(BJ) against ωB97M-V": {"on_each_member's_sign": {"agree": 4, "disagree": 0}, "on_each_pair's_order": {"agree": 4, "disagree": 0, "too_close_to_tell": 2}, "mean_difference": -1.1, "mean_absolute_difference_as_percent_of_the_mean_size": 5.1, "mean_absolute_difference_in_changes_between_members_as_percent_of_their_mean_size": 11.1}, "PBE0-D3(BJ) against ωB97M-V": {"on_each_member's_sign": {"agree": 4, "disagree": 0}, "on_each_pair's_order": {"agree": 5, "disagree": 0, "too_close_to_tell": 1}, "mean_difference": 0.125, "mean_absolute_difference_as_percent_of_the_mean_size": 2.7, "mean_absolute_difference_in_changes_between_members_as_percent_of_their_mean_size": 7.0}, "r²SCAN-D4 against ωB97M-V": {"on_each_member's_sign": {"agree": 4, "disagree": 0}, "on_each_pair's_order": {"agree": 4, "disagree": 0, "too_close_to_tell": 2}, "mean_difference": -0.775, "mean_absolute_difference_as_percent_of_the_mean_size": 2.0, "mean_absolute_difference_in_changes_between_members_as_percent_of_their_mean_size": 2.6}}}, {"quantity": "the enthalpy of the fastest path's highest saddle over the free reactants at 298 K, in kJ/mol", "methods_and_checks": ["Single points in def2-TZVPD in PySCF, on ωB97X-D3(BJ) structures (or in a few cases ωB97X-V's) that the learned potential OrbMol-v2 proposed, with harmonic thermal terms. Each is one reaction of free molecules in the gas, which was listed by rule, and the pair may react faster in another way. Against measurements on small molecules, ωB97M-V missed three of our five marks. Its reaction enthalpies are off by 7 kJ/mol on average (8%) in 27 cases with no transition metal, which passed, and by 20 (24%) in 14 with one, which missed. Its 16 rates of abstraction are off threefold on average, which passed. Its 12 other rates are off twentyfold, and their changes between like cases by 106%, which missed. The worst are its only two of transition metals: Ti(NMe2)4 with NH3 is ten million times too slow, for no known reason, and Fe(CO)4 with H2, which changes spin, 20,000 times too fast. Its 20 activation energies are off by 7 kJ/mol (42%), which missed. In that order CCSD(T), which lacks that Ti case, is off by 6%, 16%, elevenfold, eightfold and 21%. Four more cases have no calculated rate. Nearly all the rates are of silanes and germanes, and none is of Mo, W, Ru, Rh or Ir, nor of an exchange between centres, a silylation, an addition to an oxo or a transfer of O."], "members": [{"member": "Hf(CH3O)4 + SiH2Cl2 → Hf(CH3O)3Cl + SiH2ClOCH3", "note": "Its own record has doubts.", "ωB97M-V": -28.2, "PW6B95-D3(BJ)": -26.2, "PBE0-D3(BJ)": -26.3, "r²SCAN-D4": -29.6}, {"member": "Nb(CH3O)5 + SiH2Cl2 → Nb(CH3O)4Cl + SiH2ClOCH3", "note": "Its own record has doubts.", "ωB97M-V": -19.3, "PW6B95-D3(BJ)": -21.5, "PBE0-D3(BJ)": -15.1, "r²SCAN-D4": -14.7}, {"member": "Si(OCH3)4 + SiH2Cl2 → SiCl(OCH3)3 + SiH2ClOCH3", "note": "Its own record has doubts.", "ωB97M-V": 79.3, "PW6B95-D3(BJ)": 77.6, "PBE0-D3(BJ)": 83.9, "r²SCAN-D4": 84.1}, {"member": "Ta(CH3O)5 + SiH2Cl2 → Ta(CH3O)4Cl + SiH2ClOCH3", "note": "Its own record has doubts.", "ωB97M-V": -37.8, "PW6B95-D3(BJ)": -40.6, "PBE0-D3(BJ)": -35.2, "r²SCAN-D4": -34.3}], "agreement": {"margin": 4.0, "all methods": {"on_each_member's_sign": {"agree": 4, "disagree": 0}, "on_each_pair's_order": {"agree": 6, "disagree": 0}}, "PW6B95-D3(BJ) against ωB97M-V": {"on_each_member's_sign": {"agree": 4, "disagree": 0}, "on_each_pair's_order": {"agree": 6, "disagree": 0}, "mean_difference": -1.18, "mean_absolute_difference_as_percent_of_the_mean_size": 5.3, "mean_absolute_difference_in_changes_between_members_as_percent_of_their_mean_size": 4.1}, "PBE0-D3(BJ) against ωB97M-V": {"on_each_member's_sign": {"agree": 4, "disagree": 0}, "on_each_pair's_order": {"agree": 6, "disagree": 0}, "mean_difference": 3.33, "mean_absolute_difference_as_percent_of_the_mean_size": 8.1, "mean_absolute_difference_in_changes_between_members_as_percent_of_their_mean_size": 2.7}, "r²SCAN-D4 against ωB97M-V": {"on_each_member's_sign": {"agree": 4, "disagree": 0}, "on_each_pair's_order": {"agree": 6, "disagree": 0}, "mean_difference": 2.87, "mean_absolute_difference_as_percent_of_the_mean_size": 8.7, "mean_absolute_difference_in_changes_between_members_as_percent_of_their_mean_size": 5.5}}}]}